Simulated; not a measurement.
{"formula": "K3AtBr2", "space_group": "P-3m1", "property": "Bader charges", "method": {"name": "r²SCAN+rVV10, with Bader's analysis of the density", "program": "our DFT code", "known_error": "In our tests on over 100 crystals, our DFT code's and VASP's mean charges of an element differed by 0.01 e in the median, and by about 0.3 e at most, in perchlorates, where our DFT code's match a calculation with all the electrons."}, "notes": ["A Bader charge is not an oxidation state: in a salt it's usually smaller, and in an alloy it also counts how the atoms share the space.", "Our own script averages the atoms' charges, and gives any maximum of the density on a bond between two like atoms of a non-metal or metalloid to those atoms.", "The values leave out spin–orbit coupling.", "The remaining notes are on the crystal's structure and ground state.", "Nearly all the compounds of At from which the hull is built are copies of like elements' compounds, so a missing competing phase is likelier than usual.", "Spin–orbit coupling, left out unless a result names it, is strong in At. In our r²SCAN tests it raised four astatides' formation energies by 0.2 eV per At atom, lowered KAtF₄'s by as much, and narrowed the astatides' gaps by up to 0.9 eV.", "The gap in r²SCAN+rVV10 is typically 20 to 30% too narrow, by our tests.", "With spin–orbit coupling a gap in r²SCAN+rVV10 is usually too narrow, so it needn't be nearer the real one than the gap without."], "values": {"mean_charges_e": {"K": 0.83, "At": -0.8, "Br": -0.84}, "mean_basin_volumes_Å3": {"K": 22.5, "At": 64.3, "Br": 49.3}}, "structure": {"cell": {"a": 4.77, "c": 11.718}, "sites": [["K", "1a", 0, 0, 0], ["K", "2d", "1/3", "2/3", 0.3105], ["At", "1b", 0, 0, 0.5], ["Br", "2d", "1/3", "2/3", 0.8448]], "relaxed_in": "r²SCAN+rVV10", "starting_structure": "a guess, made by putting other elements into another crystal's structure, with its cell estimated from like compounds, by learned potentials and a fit to DFT's volumes"}, "ground_state": {"method": "r²SCAN+rVV10", "program": "our DFT code", "energy_above_hull_meV_per_atom": 9, "magnetic_order": "none"}, "run_times": {"this_property": ["Our DFT code, r²SCAN+rVV10 single point with Bader charges (6 atoms, 243 k-points): 17 s on 4 vCPUs (Intel Xeon)."]}}